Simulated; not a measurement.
{"series": "Adsorption of HBr on α-Al₂O₃(0001)", "what_changes": "how the surface is ended", "about": "These values are gathered from the members' own records, and the series may have further members that aren't given here. A pair of members is compared in the methods that have both. The methods disagree on it if two put it in opposite orders, each by more than any stated margin, and it's otherwise too close to tell if one is within that margin. Signs are counted likewise. A percentage is null where the mean size is within the margin. Agreement between methods doesn't show that they're right.", "quantities": [{"quantity": "adsorption energy, in eV", "methods_and_checks": ["Plane-wave PAW DFT, with one adsorbate in a periodic slab's cell. A learned potential proposed the poses, r²SCAN+rVV10 relaxed the best, and the other functionals took its lowest structure, which they relaxed again on metals and left as it was elsewhere, so another form may be lower in them. Each value is for the lowest structure found in which the adsorbate stays whole, counted from the clean slab and the free adsorbate, and is negative for binding. A member that reacted in every start, or in effect in its lowest structure, is missing. Reactions weren't searched for and no barrier was calculated, so a member with no remark on a lower product may be only metastable too. Members can also differ in their cell, as each one's coverage shows, and unlike surfaces in their slab's thickness and in how fully they're ended."], "members": [{"member": "chlorinated α-Al₂O₃(0001), with 5.1 terminal Cl and 5.1 bridging OH per nm²", "note": "0.7 per nm²; hydrogen-bonded; its class is unchecked against measurements", "r²SCAN+rVV10": -0.15, "rev-vdW-DF2": -0.12, "RPBE-D3": -0.06, "HSE06-D3": -0.2, "ωB97M-V": -0.13}, {"member": "fluorinated α-Al₂O₃(0001), with 15.3 bridging F per nm²", "note": "0.7 per nm²; no bond to the surface; its class is unchecked against measurements", "r²SCAN+rVV10": -0.16, "rev-vdW-DF2": -0.13, "RPBE-D3": -0.17, "HSE06-D3": -0.21, "ωB97M-V": -0.16}, {"member": "fluorinated α-Al₂O₃(0001), with 5.1 terminal F and 5.1 bridging F per nm²", "note": "0.7 per nm²; Br bonded to the surface's Al at 2.65 Å, hydrogen-bonded; its class is unchecked against measurements", "r²SCAN+rVV10": -0.4, "rev-vdW-DF2": -0.29, "RPBE-D3": -0.19, "HSE06-D3": -0.39, "ωB97M-V": -0.33}, {"member": "hydroxylated α-Al₂O₃(0001), with 15.3 bridging OH per nm²", "note": "0.7 per nm²; no bond to the surface; the search also met a lower product of a reaction, at -1.19 eV in r²SCAN+rVV10; its class is unchecked against measurements", "r²SCAN+rVV10": -0.31, "rev-vdW-DF2": -0.29, "RPBE-D3": -0.32, "HSE06-D3": -0.35, "ωB97M-V": -0.3}, {"member": "hydroxylated α-Al₂O₃(0001), with 5.1 terminal OH and 5.1 bridging OH per nm²", "note": "0.7 per nm²; hydrogen-bonded; the search also met a lower product of a reaction, at -1.22 eV in r²SCAN+rVV10; its class is unchecked against measurements", "r²SCAN+rVV10": -0.29, "rev-vdW-DF2": -0.24, "RPBE-D3": -0.26, "HSE06-D3": -0.31, "ωB97M-V": -0.27}], "agreement": {"margin": 0.05, "all methods": {"on_each_member's_sign": {"agree": 5, "disagree": 0}, "on_each_pair's_order": {"agree": 5, "disagree": 2, "too_close_to_tell": 3}}, "rev-vdW-DF2 against r²SCAN+rVV10": {"on_each_member's_sign": {"agree": 5, "disagree": 0}, "on_each_pair's_order": {"agree": 6, "disagree": 0, "too_close_to_tell": 4}, "mean_difference": 0.048, "mean_absolute_difference_as_percent_of_the_mean_size": 18.3, "mean_absolute_difference_in_changes_between_members_as_percent_of_their_mean_size": 30.8}, "RPBE-D3 against r²SCAN+rVV10": {"on_each_member's_sign": {"agree": 5, "disagree": 0}, "on_each_pair's_order": {"agree": 5, "disagree": 2, "too_close_to_tell": 3}, "mean_difference": 0.062, "mean_absolute_difference_as_percent_of_the_mean_size": 26.7, "mean_absolute_difference_in_changes_between_members_as_percent_of_their_mean_size": 83.1}, "HSE06-D3 against r²SCAN+rVV10": {"on_each_member's_sign": {"agree": 5, "disagree": 0}, "on_each_pair's_order": {"agree": 7, "disagree": 0, "too_close_to_tell": 3}, "mean_difference": -0.03, "mean_absolute_difference_as_percent_of_the_mean_size": 13.0, "mean_absolute_difference_in_changes_between_members_as_percent_of_their_mean_size": 23.1}, "ωB97M-V against r²SCAN+rVV10": {"on_each_member's_sign": {"agree": 5, "disagree": 0}, "on_each_pair's_order": {"agree": 7, "disagree": 0, "too_close_to_tell": 3}, "mean_difference": 0.024, "mean_absolute_difference_as_percent_of_the_mean_size": 9.2, "mean_absolute_difference_in_changes_between_members_as_percent_of_their_mean_size": 23.1}}}]}